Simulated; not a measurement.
{"material": "Fm-3m PbSe(111) on P-3m1 Er₂O₂Se(0001)", "family": "junctions of semiconductors and insulators", "design": {"substrate": "Er2O2Se", "film": "PbSe", "fit": 1}, "method": "One abrupt interface between two stoichiometric slabs in vacuum, at 0 K, with the film strained to the substrate. Indices are on the axes of each space group's standard setting. Each crystal was relaxed beforehand in r²SCAN+rVV10 in VASP. The learned potential PET-MAD ranked its faces and endings, and with D3 chose the arrangement, and but for magnetic metals and some other magnets set the film's thinning and inner displacements and each slab's far face, which DFT holds as they are. r²SCAN+rVV10 in our DFT code (PAW, 480 eV, dipole correction) relaxed up to 6 Å on each side of the interface, and the same atoms of each slab alone, for up to three pairs of endings. The values are those of the pair with the highest work of separation less the cost of its two cuts, which is the potential's less what the bare slabs gain in DFT. Band edges are those of the unstrained bulk crystals in HSE06, plus any spin–orbit shift, lined up by the atoms' potentials in each slab's middle, and followed to the interface along any field there. The spin–orbit shifts of PbSe are HSE06's own, on that build. They're how far the whole zone's edges move, against the mean potential, when the coupling is turned on. The spin–orbit shifts of Er₂O₂Se are from r²SCAN in VASP.", "check_against_measurements": {"summary": "The valence offsets were compared with published measurements on 103 pairs, whatever face was measured, and the conduction offsets on 40, many of them derived from measured gaps. They were 0.91 and 0.93 eV off (root mean square). Half of the valence offsets were within 0.38 eV, but 19 missed by over 1 eV, and the worst by 3.9 eV. Sorted afterwards, those with a face that is said to be made neutral by a partly filled plane, or with a warning of a field, did no better than predicting no change, and those with a gap of over 6 eV were about 1.2 eV off. The work and the dipole are unchecked. About a fifth of the library was added after this comparison: most of its magnets, ordered alloys and semimetals, every crystal of over 24 atoms, and those with Pr, Nd or a noble gas.", "properties": {"valence offset": {"bar": "missed, with a mean error in a change of 0.92 eV, against a bar of 0.35 and 1.76 for predicting no change", "least_change_taken_as_resolved": "0.95 eV"}, "conduction offset": {"bar": "missed, with a mean error in a change of 0.70 eV, against a bar of 0.35 and 1.42 for predicting no change", "least_change_taken_as_resolved": "0.95 eV"}}}, "known_limit": "Where our DFT code holds a lanthanide's 4f shell in the core, it uses pslibrary's PAW files with an added f projector. That projector was set by agreement with VASP, so a repeat in VASP isn't wholly independent. Our DFT code often warns that a k-mesh, which is shifted off Γ, lacks the crystal's symmetry. For 107 bulk crystals with that warning, the HSE06 gaps were within 0.1 eV of VASP's. Its effect on the slabs is untested.", "warnings": ["The 4f electrons of Er are held in the core, as for a trivalent atom, by pslibrary's PAW files with an added f projector that was set by agreement with VASP.", "Nothing tests how far the two crystals would react in time, or whether this interface could be grown. Other faces, endings or oxygen contents can give very different values."], "caution": "Some of these results are doubtful; see the notes after them.", "substrate": {"formula": "Er2O2Se", "space_group": "P-3m1", "lattice_lengths_A": null, "face": "(0001)", "cells_in_the_ending": 1, "outer_planes_before_relaxing": "O, Er at 0.6 Å, Se at 2.5 Å", "on_the_relaxed_bare_face": "each element's outermost atom lies at a depth of 0.0 Å for O, 0.6 Å for Er and 2.5 Å for Se", "hse06_gap_eV": 2.97, "r2scan_rvv10_gap_without_spin_orbit_coupling_eV": 2.5, "spin_orbit_coupling_included": true, "bare_ionisation_energy_eV": 4.83, "bare_electron_affinity_eV": 1.86}, "film": {"formula": "PbSe", "space_group": "Fm-3m", "lattice_lengths_A": [6.145, 6.145, 6.145], "face": "(111)", "cells_in_the_ending": 2, "outer_planes_before_relaxing": "Pb, Se₂ at 1.8 Å", "on_the_relaxed_bare_face": "each element's outermost atom lies at a depth of 0.0 Å for Pb and 1.3 Å for Se", "note": "The lattice lengths are the unstrained crystal's, and the bare levels the strained film's.", "hse06_gap_eV": 0.15, "r2scan_rvv10_gap_without_spin_orbit_coupling_eV": 0.57, "spin_orbit_coupling_included": true, "bare_ionisation_energy_eV": 4.07, "bare_electron_affinity_eV": 3.91}, "fit": null, "values": {"valence_offset_eV": 0.78, "conduction_offset_eV": -2.04, "work_of_separation_J_per_m2": 0.29, "shortest_distance_across_A": 2.85, "interface_dipole_eV": 0.01, "alignment": "straddling (type I), with the lower conduction edge in PbSe and the higher valence edge in PbSe"}, "standard_errors": {}, "definitions": {"valence_offset_eV": "The film's valence edge less the substrate's.", "conduction_offset_eV": "The film's conduction edge less the substrate's.", "work_of_separation_J_per_m2": "The energy to part the interface into two relaxed slabs, with the film still strained.", "shortest_distance_across_A": "The shortest distance between an atom of the substrate and one of the film.", "interface_dipole_eV": "How far joining raises the film's levels against the substrate's, from where a common vacuum level puts them."}, "search": ["the learned potential PET-MAD, with D3's dispersion, relaxed 32 placings, and has a work of separation of 0.30 J/m² for this one", "Er₂O₂Se ends, before relaxing and in one cell of its face, in O, Er at 0.6 Å, Se at 2.5 Å", "PbSe(111) is made neutral by a partly filled outer plane, and ends, before relaxing and in 2 cells of its face, in Pb, Se₂ at 1.8 Å", "the potential has no spin, and was given Y in place of Er"], "other_endings": [], "bonding": "shortest distance across 2.85 Å (Pb–O, the film's atom first); contacts within 1.17 times their covalent radii and 0.7 Å of both atoms' shortest: Pb–Er 3.1 per nm² at 3.36–3.39 Å", "structure": {"cell_A": [[7.534, 0.0, 0.0], [0.0, 13.05, 0.0], [0.0, 0.0, 60.48]], "symbols": "O Er Se Er O O Er Se Er O O Er Se Er O O Er Se Er O O Er Se Er O O Er Se Er O O Er Se Er O O Er Se Er O O Er Se Er O O Er Se Er O O Er Se Er O O Er Se Er O O Er Se Er O O Er Se Er O O Er Se Er O O Er Se Er O O Er Se Er O O Er Se Er O O Er Se Er O O Er Se Er O O Er Se Er O O Er Se Er O O Er Se Er O O Er Se Er O Pb Se Se Pb Pb Se Se Pb Pb Se Se Pb Pb Se Se Pb Pb Se Se Pb Pb Se Se Pb Pb Se Se Pb Pb Se Se Pb Pb Se Se Pb Pb Se Se Pb Pb Se Se Pb Pb Se Se Pb Pb Se Se Pb Pb Se Se Pb Pb Se Se Pb Pb Se Se Pb Pb Se Se Pb Pb Se Se Pb Pb Se Se Pb Pb Se Se Pb Pb Se Se Pb", "substrate_atoms": 120, "positions_from_the_learned_potential_A": [[0.0, 2.17, 7.57], [1.88, 1.09, 8.15], [7.53, 0.0, 10.16], [7.53, 2.17, 12.16], [1.88, 1.09, 12.75], [-0.0, 2.17, 14.43], [1.88, 1.09, 14.99], [0.0, 0.0, 16.95], [-0.0, 2.17, 18.91], [1.88, 1.09, 19.46], [-0.0, 2.17, 21.15], [1.88, 1.09, 21.72], [7.51, 0.02, 23.75], [7.5, 2.18, 25.81], [1.87, 1.06, 26.33], [3.77, 2.17, 7.57], [5.65, 1.09, 8.15], [3.77, 0.0, 10.16], [3.76, 2.17, 12.16], [5.65, 1.09, 12.75], [3.77, 2.17, 14.43], [5.65, 1.09, 14.99], [3.77, 0.0, 16.95], [3.77, 2.17, 18.91], [5.65, 1.09, 19.46], [3.77, 2.17, 21.15], [5.65, 1.09, 21.72], [3.78, 13.05, 23.73], [3.79, 2.18, 25.68], [5.63, 1.09, 26.33], [1.88, 5.44, 7.57], [3.77, 4.35, 8.15], [1.88, 3.26, 10.16], [1.88, 5.44, 12.16], [3.77, 4.35, 12.75], [1.88, 5.44, 14.43], [3.77, 4.35, 14.99], [1.88, 3.26, 16.95], [1.88, 5.44, 18.91], [3.77, 4.35, 19.46], [1.88, 5.44, 21.15], [3.77, 4.35, 21.73], [1.86, 3.24, 23.73], [1.88, 5.41, 25.64], [3.76, 4.35, 26.29], [0.0, 8.7, 7.57], [1.88, 7.61, 8.15], [7.53, 6.53, 10.16], [7.53, 8.7, 12.16], [1.88, 7.61, 12.75], [-0.0, 8.7, 14.43], [1.88, 7.61, 14.99], [-0.0, 6.52, 16.95], [-0.0, 8.7, 18.91], [1.88, 7.61, 19.46], [-0.0, 8.7, 21.15], [1.88, 7.61, 21.73], [7.52, 6.53, 23.75], [7.51, 8.71, 25.75], [1.87, 7.64, 26.35], [5.65, 5.44, 7.57], [7.53, 4.35, 8.15], [5.65, 3.26, 10.16], [5.65, 5.44, 12.16], [-0.0, 4.35, 12.75], [5.65, 5.44, 14.43], [-0.0, 4.35, 14.99], [5.65, 3.26, 16.95], [5.65, 5.44, 18.91], [-0.0, 4.35, 19.46], [5.65, 5.44, 21.15], [7.53, 4.35, 21.72], [5.67, 3.27, 23.75], [5.66, 5.44, 25.79], [0.03, 4.36, 26.33], [3.77, 8.7, 7.57], [5.65, 7.61, 8.15], [3.77, 6.53, 10.16], [3.76, 8.7, 12.16], [5.65, 7.61, 12.75], [3.77, 8.7, 14.43], [5.65, 7.61, 14.99], [3.77, 6.52, 16.95], [3.77, 8.7, 18.91], [5.65, 7.61, 19.46], [3.77, 8.7, 21.15], [5.65, 7.62, 21.73], [3.78, 6.54, 23.74], [3.79, 8.71, 25.75], [5.64, 7.61, 26.33], [1.88, 11.96, 7.57], [3.77, 10.87, 8.15], [1.88, 9.79, 10.16], [1.88, 11.96, 12.16], [3.77, 10.87, 12.75], [1.88, 11.96, 14.43], [3.77, 10.87, 14.99], [1.88, 9.79, 16.95], [1.88, 11.96, 18.91], [3.77, 10.87, 19.46], [1.88, 11.96, 21.15], [3.77, 10.87, 21.73], [1.88, 9.77, 23.74], [1.87, 11.96, 25.64], [3.78, 10.88, 26.31], [5.65, 11.96, 7.57], [7.53, 10.87, 8.15], [5.65, 9.79, 10.16], [5.65, 11.96, 12.16], [-0.0, 10.87, 12.75], [5.65, 11.96, 14.43], [-0.0, 10.87, 14.99], [5.65, 9.79, 16.95], [5.65, 11.96, 18.91], [-0.0, 10.87, 19.46], [5.65, 11.96, 21.15], [7.53, 10.88, 21.73], [5.65, 9.8, 23.75], [5.66, 11.97, 25.78], [0.01, 10.88, 26.32], [1.29, 13.02, 52.91], [3.59, 13.02, 51.4], [0.01, 2.14, 51.54], [6.19, 13.02, 49.61], [2.47, 2.14, 49.73], [1.09, 13.02, 47.85], [4.98, 2.14, 47.92], [3.66, 13.02, 46.11], [7.43, 2.14, 46.11], [6.17, 13.02, 44.34], [2.41, 2.14, 44.34], [1.15, 13.02, 42.57], [4.92, 2.14, 42.57], [3.66, 13.02, 40.8], [7.43, 2.14, 40.8], [6.17, 13.02, 39.02], [2.41, 2.14, 39.02], [1.15, 13.02, 37.25], [4.92, 2.14, 37.25], [3.66, 13.02, 35.48], [7.43, 2.14, 35.48], [6.14, 12.99, 33.71], [2.48, 2.15, 33.69], [1.06, 13.03, 31.79], [4.87, 2.17, 32.02], [3.65, 12.92, 30.14], [0.12, 2.13, 29.86], [2.6, 2.14, 28.79], [1.29, 4.32, 52.91], [3.59, 4.32, 51.4], [0.01, 6.49, 51.54], [6.19, 4.32, 49.61], [2.47, 6.49, 49.73], [1.09, 4.32, 47.85], [4.98, 6.49, 47.92], [3.66, 4.32, 46.11], [7.43, 6.49, 46.11], [6.17, 4.32, 44.34], [2.41, 6.49, 44.34], [1.15, 4.32, 42.57], [4.92, 6.49, 42.57], [3.66, 4.32, 40.8], [7.43, 6.49, 40.8], [6.17, 4.32, 39.02], [2.41, 6.49, 39.02], [1.15, 4.32, 37.25], [4.92, 6.49, 37.25], [3.66, 4.32, 35.48], [7.43, 6.49, 35.48], [6.12, 4.33, 33.69], [2.45, 6.47, 33.73], [1.09, 4.32, 31.75], [4.91, 6.48, 32.01], [3.72, 4.38, 30.31], [7.43, 6.55, 30.13], [2.29, 6.47, 28.79], [1.29, 8.67, 52.91], [3.59, 8.67, 51.4], [0.01, 10.84, 51.54], [6.19, 8.67, 49.61], [2.47, 10.84, 49.73], [1.09, 8.67, 47.85], [4.98, 10.84, 47.92], [3.66, 8.67, 46.11], [7.43, 10.84, 46.11], [6.17, 8.67, 44.34], [2.41, 10.84, 44.34], [1.15, 8.67, 42.57], [4.92, 10.84, 42.57], [3.66, 8.67, 40.8], [7.43, 10.84, 40.8], [6.17, 8.67, 39.02], [2.41, 10.84, 39.02], [1.15, 8.67, 37.25], [4.92, 10.84, 37.25], [3.66, 8.67, 35.48], [7.43, 10.84, 35.48], [6.18, 8.69, 33.74], [2.42, 10.87, 33.75], [1.06, 8.68, 31.84], [4.91, 10.85, 32.03], [3.57, 8.72, 29.86], [7.36, 10.82, 30.26], [2.17, 10.9, 28.78]], "relaxed_positions_A": [[0.0, 2.17, 7.57], [1.88, 1.09, 8.15], [7.53, 0.0, 10.16], [7.53, 2.17, 12.16], [1.88, 1.09, 12.75], [0.0, 2.17, 14.43], [1.88, 1.09, 14.99], [0.0, 0.0, 16.95], [0.0, 2.17, 18.91], [1.88, 1.09, 19.46], [0.0, 2.17, 21.15], [1.88, 1.09, 21.7], [7.52, 0.01, 23.66], [7.5, 2.18, 25.67], [1.86, 1.06, 26.19], [3.77, 2.17, 7.57], [5.65, 1.09, 8.15], [3.77, 0.0, 10.16], [3.76, 2.17, 12.16], [5.65, 1.09, 12.75], [3.77, 2.17, 14.43], [5.65, 1.09, 14.99], [3.77, 0.0, 16.95], [3.77, 2.17, 18.91], [5.65, 1.09, 19.46], [3.77, 2.17, 21.15], [5.65, 1.09, 21.7], [3.77, 13.05, 23.65], [3.78, 2.18, 25.59], [5.63, 1.1, 26.17], [1.88, 5.44, 7.57], [3.77, 4.35, 8.15], [1.88, 3.26, 10.16], [1.88, 5.44, 12.16], [3.77, 4.35, 12.75], [1.88, 5.44, 14.43], [3.77, 4.35, 14.99], [1.88, 3.26, 16.95], [1.88, 5.44, 18.91], [3.77, 4.35, 19.46], [1.88, 5.44, 21.15], [3.77, 4.35, 21.71], [1.87, 3.25, 23.66], [1.88, 5.42, 25.57], [3.76, 4.35, 26.15], [0.0, 8.7, 7.57], [1.88, 7.61, 8.15], [7.53, 6.53, 10.16], [7.53, 8.7, 12.16], [1.88, 7.61, 12.75], [0.0, 8.7, 14.43], [1.88, 7.61, 14.99], [0.0, 6.52, 16.95], [0.0, 8.7, 18.91], [1.88, 7.61, 19.46], [0.0, 8.7, 21.15], [1.88, 7.61, 21.71], [7.53, 6.53, 23.66], [7.51, 8.71, 25.63], [1.87, 7.65, 26.2], [5.65, 5.44, 7.57], [7.53, 4.35, 8.15], [5.65, 3.26, 10.16], [5.65, 5.44, 12.16], [0.0, 4.35, 12.75], [5.65, 5.44, 14.43], [0.0, 4.35, 14.99], [5.65, 3.26, 16.95], [5.65, 5.44, 18.91], [0.0, 4.35, 19.46], [5.65, 5.44, 21.15], [7.53, 4.35, 21.7], [5.66, 3.27, 23.67], [5.66, 5.44, 25.66], [0.02, 4.35, 26.17], [3.77, 8.7, 7.57], [5.65, 7.61, 8.15], [3.77, 6.53, 10.16], [3.76, 8.7, 12.16], [5.65, 7.61, 12.75], [3.77, 8.7, 14.43], [5.65, 7.61, 14.99], [3.77, 6.52, 16.95], [3.77, 8.7, 18.91], [5.65, 7.61, 19.46], [3.77, 8.7, 21.15], [5.65, 7.61, 21.71], [3.77, 6.53, 23.66], [3.79, 8.7, 25.64], [5.65, 7.61, 26.17], [1.88, 11.96, 7.57], [3.77, 10.87, 8.15], [1.88, 9.79, 10.16], [1.88, 11.96, 12.16], [3.77, 10.87, 12.75], [1.88, 11.96, 14.43], [3.77, 10.87, 14.99], [1.88, 9.79, 16.95], [1.88, 11.96, 18.91], [3.77, 10.87, 19.46], [1.88, 11.96, 21.15], [3.77, 10.87, 21.7], [1.89, 9.78, 23.66], [1.87, 11.96, 25.56], [3.78, 10.88, 26.16], [5.65, 11.96, 7.57], [7.53, 10.87, 8.15], [5.65, 9.79, 10.16], [5.65, 11.96, 12.16], [0.0, 10.87, 12.75], [5.65, 11.96, 14.43], [0.0, 10.87, 14.99], [5.65, 9.79, 16.95], [5.65, 11.96, 18.91], [0.0, 10.87, 19.46], [5.65, 11.96, 21.15], [7.53, 10.88, 21.71], [5.65, 9.79, 23.66], [5.66, 11.97, 25.65], [0.0, 10.87, 26.16], [1.3, 13.02, 52.84], [3.6, 13.02, 51.33], [0.02, 2.14, 51.47], [6.2, 13.02, 49.53], [2.48, 2.14, 49.66], [1.1, 13.02, 47.77], [4.99, 2.14, 47.84], [3.67, 13.02, 46.04], [7.44, 2.14, 46.04], [6.18, 13.02, 44.26], [2.41, 2.14, 44.26], [1.16, 13.02, 42.49], [4.93, 2.14, 42.49], [3.67, 13.02, 40.72], [7.44, 2.14, 40.72], [6.18, 13.02, 38.95], [2.41, 2.14, 38.95], [1.16, 13.02, 37.17], [4.93, 2.14, 37.17], [3.67, 13.02, 35.4], [7.44, 2.14, 35.4], [6.16, 13.0, 33.61], [2.48, 2.14, 33.63], [1.07, 13.03, 31.75], [4.9, 2.16, 31.96], [3.67, 12.94, 30.05], [0.06, 2.13, 29.87], [2.53, 2.15, 28.74], [1.3, 4.32, 52.84], [3.6, 4.32, 51.33], [0.02, 6.49, 51.47], [6.2, 4.32, 49.53], [2.48, 6.49, 49.66], [1.1, 4.32, 47.77], [4.99, 6.49, 47.84], [3.67, 4.32, 46.04], [7.44, 6.49, 46.04], [6.18, 4.32, 44.26], [2.41, 6.49, 44.26], [1.16, 4.32, 42.49], [4.93, 6.49, 42.49], [3.67, 4.32, 40.72], [7.44, 6.49, 40.72], [6.18, 4.32, 38.95], [2.41, 6.49, 38.95], [1.16, 4.32, 37.17], [4.93, 6.49, 37.17], [3.67, 4.32, 35.4], [7.44, 6.49, 35.4], [6.15, 4.32, 33.6], [2.45, 6.48, 33.65], [1.09, 4.31, 31.72], [4.91, 6.48, 31.96], [3.74, 4.36, 30.22], [7.45, 6.53, 30.09], [2.31, 6.43, 28.74], [1.3, 8.67, 52.84], [3.6, 8.67, 51.33], [0.02, 10.84, 51.47], [6.2, 8.67, 49.53], [2.48, 10.84, 49.66], [1.1, 8.67, 47.77], [4.99, 10.84, 47.84], [3.67, 8.67, 46.04], [7.44, 10.84, 46.04], [6.18, 8.67, 44.26], [2.41, 10.84, 44.26], [1.16, 8.67, 42.49], [4.93, 10.84, 42.49], [3.67, 8.67, 40.72], [7.44, 10.84, 40.72], [6.18, 8.67, 38.95], [2.41, 10.84, 38.95], [1.16, 8.67, 37.17], [4.93, 10.84, 37.17], [3.67, 8.67, 35.4], [7.44, 10.84, 35.4], [6.19, 8.68, 33.64], [2.43, 10.86, 33.66], [1.06, 8.67, 31.79], [4.92, 10.85, 31.97], [3.61, 8.69, 29.81], [7.38, 10.82, 30.2], [2.19, 10.88, 28.74]], "largest_force_eV_per_A": 0.077}, "notes_on_the_results": {"warnings": ["PbSe's bare levels, and so the dipole, are those of its partly filled plane, and may be far from a real surface's. So may the line-up, where the crystals hardly bond.", "Spin–orbit coupling may close or invert PbSe's gap, so its edges may be out by a few tenths of an eV.", "The comparison with measurements had no search of the whole zone, and took every spin–orbit shift from r²SCAN, so it doesn't test how the edges of PbSe are found here."], "why_null": "Values of lattice_lengths_A and fit that aren't known to be sound are left out."}, "run_times": ["structure search with the learned potential PET-MAD and D3 (204 atoms): 342 s on 16 vCPUs (AMD EPYC).", "r²SCAN+rVV10 potentials and edges of a bulk crystal in our DFT code, 2 runs (2 to 5 atoms): 4 s each on 16 vCPUs (AMD EPYC).", "HSE06 band edges of a bulk crystal in our DFT code (5 atoms): 28 s on 16 vCPUs (AMD EPYC).", "HSE06 band edges of a bulk crystal in our DFT code (2 atoms): 6 s on 16 vCPUs (AMD EPYC).", "r²SCAN+rVV10 relaxation of a slab in our DFT code, 3 runs (84 to 204 atoms): 79 to 1,440 s each on 16 vCPUs (AMD EPYC).", "r²SCAN+rVV10 single point of a slab in our DFT code, 3 runs (84 to 204 atoms): 113 to 686 s each on 16 vCPUs (AMD EPYC, Intel Xeon).", "HSE06 band edges of Er₂O₂Se, at listed points and over the zone, in our DFT code (5 atoms): 11 s on 16 vCPUs (AMD EPYC).", "HSE06 band edges of PbSe, at listed points and over the zone, in our DFT code (2 atoms): 9 s on 16 vCPUs (Intel Xeon).", "HSE06 band edges of PbSe over the zone, without and with spin–orbit coupling, each started from r²SCAN, in our DFT code (2 atoms): 41 s on 16 vCPUs (Intel Xeon)."]}